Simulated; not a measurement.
{"formula": "RbSb2Br7", "space_group": "P-1", "property": "Bader charges", "method": {"name": "r²SCAN+rVV10, with Bader's analysis of the density", "program": "our DFT code", "known_error": "In our tests on over 100 crystals, our DFT code's and VASP's mean charges of an element differed by 0.01 e in the median, and by about 0.3 e at most, in perchlorates, where our DFT code's match a calculation with all the electrons."}, "notes": ["Sites are numbered by element in the order of the structure's list, and are given only where an element's atoms differ by 0.05 e or more.", "A Bader charge is not an oxidation state: in a salt it's usually smaller, and in an alloy it also counts how the atoms share the space.", "Our own script averages the atoms' charges, and gives any maximum of the density on a bond between two like atoms of a non-metal or metalloid to those atoms.", "The values leave out spin–orbit coupling.", "The remaining notes are on the crystal's structure and ground state.", "The gap of a halide in r²SCAN+rVV10 is typically 25 to 35% too narrow, by our tests.", "With spin–orbit coupling a gap in r²SCAN+rVV10 is usually too narrow, so it needn't be nearer the real one than the gap without."], "values": {"mean_charges_e": {"Rb": 0.88, "Sb": 1.41, "Br": -0.53}, "charges_of_unlike_sites_e": {"Br1": -0.57, "Br2": -0.52, "Br3": -0.49, "Br4": -0.57, "Br5": -0.52, "Br6": -0.49, "Br7": -0.54}, "mean_basin_volumes_Å3": {"Rb": 30.2, "Sb": 22.4, "Br": 38.1}}, "structure": {"cell": {"a": 7.464, "b": 9.384, "c": 10.273, "alpha": 78.05, "beta": 85.48, "gamma": 76.94}, "sites": [["Rb", "2i", 0.1025, 0.153, 0.1916], ["Sb", "2i", 0.1868, 0.2894, 0.5708], ["Sb", "2i", 0.3666, 0.6533, 0.1171], ["Br", "2i", 0.0072, 0.7983, 0.1458], ["Br", "2i", 0.1244, 0.645, 0.5567], ["Br", "2i", 0.2302, 0.0139, 0.5592], ["Br", "2i", 0.2518, 0.4849, 0.9378], ["Br", "2i", 0.3778, 0.342, 0.349], ["Br", "2i", 0.3942, 0.8601, 0.9173], ["Br", "2i", 0.4506, 0.8167, 0.2835]], "relaxed_in": "r²SCAN+rVV10", "starting_structure": "a guess, made by putting other elements into another crystal's structure, and relaxing or resizing it with learned potentials"}, "ground_state": {"method": "r²SCAN+rVV10", "program": "our DFT code", "energy_above_hull_meV_per_atom": 0, "magnetic_order": "none"}, "run_times": {"this_property": ["Our DFT code, r²SCAN+rVV10 single point with Bader charges (20 atoms, 60 k-points): 26 s on 16 vCPUs (Intel Xeon)."]}}